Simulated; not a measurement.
{"formula": "La4Te3S4", "space_group": "C2/m", "property": "Bader charges", "method": {"name": "r²SCAN+rVV10, with Bader's analysis of the density", "program": "our DFT code", "known_error": "In our tests on over 100 crystals, our DFT code's and VASP's mean charges of an element differed by 0.01 e in the median, and by about 0.3 e at most, in perchlorates, where our DFT code's match a calculation with all the electrons."}, "notes": ["Sites are numbered by element in the order of the structure's list, and are given only where an element's atoms differ by 0.05 e or more.", "A Bader charge is not an oxidation state: in a salt it's usually smaller, and in an alloy it also counts how the atoms share the space.", "Our own script averages the atoms' charges, and gives any maximum of the density on a bond between two like atoms of a non-metal or metalloid to those atoms.", "The values leave out spin–orbit coupling.", "The remaining notes are on the crystal's structure and ground state.", "The gap in r²SCAN+rVV10 is typically 20 to 30% too narrow, by our tests."], "values": {"mean_charges_e": {"La": 1.87, "Te": -0.82, "S": -1.26}, "charges_of_unlike_sites_e": {"Te1": -1.19, "Te2": -0.64}, "mean_basin_volumes_Å3": {"La": 22.1, "Te": 46.9, "S": 31.0}}, "structure": {"cell": {"a": 7.026, "b": 14.578, "c": 7.009, "beta": 100.59}, "sites": [["La", "8j", 0.2425, 0.3416, 0.7464], ["Te", "2a", 0, 0, 0], ["Te", "4i", 0.3696, 0, 0.6298], ["S", "4g", 0, 0.2759, 0], ["S", "4h", 0, 0.2184, 0.5]], "relaxed_in": "r²SCAN+rVV10", "starting_structure": "a guess, made by putting other elements into another crystal's structure, and relaxing or resizing it with learned potentials"}, "ground_state": {"method": "r²SCAN+rVV10", "program": "our DFT code", "energy_above_hull_meV_per_atom": 28, "magnetic_order": "none"}, "run_times": {"this_property": ["Our DFT code, r²SCAN+rVV10 single point with Bader charges (11 atoms, 135 k-points): 12 s on 16 vCPUs (AMD EPYC)."]}}